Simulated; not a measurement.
{"material": "amorphous Si₈₄Ti₁₀Y₆ oxynitride with 28% N", "family": "silicate, aluminate and oxynitride glasses", "design": {"Al": 0, "Mg": 0, "Sr": 0, "La": 0, "Y": 6, "Sc": 0, "Ta": 0, "Ti": 10, "nitrogen": 28}, "nominal_atomic_percent": {"Si": 30.79, "Ti": 3.67, "Y": 2.2, "O": 45.61, "N": 17.74}, "method": "One small cell of this glass, which a learned potential quenched from the melt. r²SCAN in the DFT code relaxed the atoms without spin, in a cell whose volume the potential had set, and HSE06 was run on the result. A gap lies between a cell's highest filled and lowest empty levels at Γ, so tail and defect states count. The formation energy is from the elements' crystals and O₂ and N₂ molecules, with no correction. The quench is many orders of magnitude faster than any real melt's, and the glass has no hydrogen or pores, so a deposited film may be denser or lighter. This composition may crystallise, unmix or lose nitrogen when it is really melted.", "check_against_measurements": "None of these values has been checked against measurements.", "atoms_in_the_cell": {"N": 14, "O": 36, "Si": 24, "Ti": 3, "Y": 2}, "shows_crystalline_order": false, "formation_energy_ev_per_atom": -2.406, "r2scan_gap_ev": 1.549, "hse06_gap_ev": 2.683, "relaxation": {"converged": true, "steps": 13, "energy_change_ev": -0.279, "largest_force_left_ev_per_angstrom": 0.03}, "structure_from_the_learned_potential": {"cubic_cell_side_angstrom": 10.177, "positions_angstrom": {"N": [[0.481, 4.254, 8.076], [10.121, 7.117, 1.343], [9.579, 7.454, 4.372], [2.707, 4.118, 6.499], [2.658, 3.051, 9.282], [9.346, 4.928, 0.408], [2.201, 8.198, 4.085], [1.445, 6.388, 6.121], [9.985, 7.036, 8.347], [8.043, 2.835, 4.682], [1.776, 1.876, 6.676], [7.075, 5.631, 4.457], [8.972, 5.479, 6.211], [9.363, 4.913, 3.258]], "O": [[6.485, 6.428, 8.01], [0.778, 9.427, 2.122], [7.274, 2.78, 1.223], [9.096, 9.586, 8.717], [0.907, 9.368, 7.045], [5.206, 0.185, 6.909], [4.758, 6.425, 2.336], [5.205, 2.084, 8.956], [4.79, 10.04, 4.278], [9.55, 2.248, 2.453], [6.83, 7.997, 3.183], [9.41, 1.047, 6.268], [2.66, 7.562, 1.21], [7.179, 1.796, 7.211], [4.782, 7.177, 9.91], [8.365, 0.348, 0.979], [7.205, 0.19, 5.136], [5.755, 8.083, 5.615], [5.757, 3.583, 3.309], [1.588, 4.923, 2.002], [4.61, 3.374, 1.054], [0.626, 3.182, 4.681], [8.027, 4.193, 8.481], [2.925, 0.386, 2.681], [3.126, 2.898, 4.11], [3.837, 6.453, 7.491], [3.953, 5.87, 4.821], [6.098, 3.968, 6.128], [6.603, 10.165, 9.132], [0.984, 0.355, 4.582], [4.776, 8.994, 1.699], [9.434, 2.364, 9.892], [5.492, 1.176, 2.176], [1.191, 8.878, 9.723], [7.833, 8.124, 0.318], [4.946, 4.669, 9.079]], "Si": [[0.258, 8.709, 8.388], [7.955, 1.495, 5.813], [4.979, 6.208, 8.626], [6.707, 3.958, 4.614], [6.004, 1.047, 8.042], [8.784, 5.951, 4.562], [0.773, 0.61, 6.197], [3.093, 5.738, 6.214], [1.009, 7.429, 4.855], [8.692, 1.98, 1.103], [9.489, 3.26, 3.764], [7.926, 9.615, 9.812], [4.493, 0.05, 2.717], [1.944, 3.265, 7.826], [1.22, 8.224, 1.043], [4.246, 3.271, 9.55], [9.441, 3.866, 9.238], [0.077, 5.389, 1.823], [1.795, 9.681, 3.457], [5.831, 2.706, 1.91], [0.187, 5.746, 7.184], [4.284, 7.532, 1.23], [5.74, 9.686, 5.518], [2.128, 2.965, 5.346]], "Ti": [[8.998, 6.688, 9.973], [5.73, 6.975, 4.101], [7.293, 5.057, 7.08]], "Y": [[3.483, 4.61, 2.891], [8.698, 8.688, 2.6]]}}, "structure_relaxed_by_dft": {"cubic_cell_side_angstrom": 10.177, "positions_angstrom": {"N": [[0.485, 4.187, 8.022], [10.061, 7.107, 1.333], [9.578, 7.454, 4.342], [2.726, 4.068, 6.477], [2.697, 3.08, 9.273], [9.587, 4.878, 0.47], [2.224, 8.195, 4.118], [1.422, 6.332, 6.095], [9.993, 6.99, 8.373], [8.059, 2.821, 4.69], [1.785, 1.839, 6.678], [7.05, 5.637, 4.606], [8.96, 5.501, 6.234], [9.327, 4.915, 3.281]], "O": [[6.354, 6.531, 7.88], [0.734, 9.391, 2.163], [7.269, 2.772, 1.219], [9.04, 9.567, 8.603], [0.908, 9.317, 7.035], [5.219, 0.224, 6.906], [4.699, 6.471, 2.372], [5.254, 2.121, 8.936], [4.75, 10.018, 4.278], [9.546, 2.273, 2.397], [6.823, 7.924, 3.191], [9.425, 0.972, 6.203], [2.631, 7.65, 1.19], [7.26, 1.782, 7.249], [4.743, 7.17, 9.919], [8.4, 0.343, 0.922], [7.169, 0.216, 5.136], [5.729, 8.094, 5.603], [5.788, 3.588, 3.324], [1.631, 5.082, 2.209], [4.638, 3.376, 1.055], [0.639, 3.156, 4.639], [8.172, 4.756, 8.685], [2.917, 0.329, 2.626], [3.147, 2.827, 4.106], [3.729, 6.42, 7.526], [3.982, 5.834, 4.854], [6.128, 3.919, 6.181], [6.585, 10.161, 9.146], [1.062, 0.365, 4.581], [4.82, 8.992, 1.69], [9.306, 2.387, 9.785], [5.504, 1.177, 2.21], [1.078, 8.921, 9.737], [7.873, 8.108, 0.27], [5.01, 4.682, 9.065]], "Si": [[0.22, 8.689, 8.372], [7.977, 1.476, 5.817], [4.915, 6.226, 8.611], [6.717, 3.935, 4.654], [6.033, 1.06, 8.045], [8.776, 5.961, 4.583], [0.802, 0.571, 6.189], [3.075, 5.692, 6.212], [1.012, 7.415, 4.852], [8.68, 1.984, 1.056], [9.491, 3.256, 3.75], [7.93, 9.589, 9.765], [4.492, 0.032, 2.706], [1.979, 3.231, 7.809], [1.156, 8.23, 1.028], [4.278, 3.29, 9.539], [9.514, 3.923, 9.258], [0.12, 5.451, 1.905], [1.805, 9.649, 3.447], [5.833, 2.702, 1.928], [0.195, 5.7, 7.183], [4.249, 7.549, 1.24], [5.72, 9.701, 5.518], [2.141, 2.91, 5.332]], "Ti": [[8.912, 6.516, 9.875], [5.69, 6.964, 4.135], [7.238, 5.172, 7.033]], "Y": [[3.507, 4.575, 2.932], [8.68, 8.633, 2.553]]}}, "run_times": ["a learned potential's quench at 7 K/ps in LAMMPS, 4 melts to a run, 4 runs (401 atoms): 3,124 to 5,419 s each on 4 vCPUs (AMD EPYC).", "a learned potential's quench of 6 small cells in LAMMPS (79 atoms): 187 s on 4 vCPUs (AMD EPYC).", "r²SCAN relaxation, 6 runs (79 to 82 atoms): 28 to 158 s each on 16 vCPUs (AMD EPYC, Intel Xeon).", "r²SCAN single point, 6 runs (79 to 82 atoms): 7 to 11 s each on 16 vCPUs (Intel Xeon).", "HSE06 single point, 6 runs (79 to 82 atoms): 19 to 37 s each on 16 vCPUs (Intel Xeon)."]}